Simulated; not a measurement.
{"series": "Ordered monolayers: R = butyl; bare Nb(110); 5.21 molecules per nm²", "what_changes": "the head", "about": "These values are gathered from the members' own records, and the series may have further members that aren't given here. A pair of members is compared in the methods that have both. The methods disagree on it if two put it in opposite orders, each by more than any stated margin, and it's otherwise too close to tell if one is within that margin. Signs are counted likewise. A percentage is null where the mean size is within the margin. Agreement between methods doesn't show that they're right.", "quantities": [{"quantity": "the energy of the equation, per molecule, in eV", "methods_and_checks": ["Plane-wave PAW DFT in VASP 6.6.1, at 0 K with no vibrations. rev-vdW-DF2 relaxed the structures, and r²SCAN+rVV10, optB88-vdW and BEEF-vdW are single points on those. These calculations missed our marks against measured monolayers, as their changes of work function are off by 69 to 87%, mostly too negative, and their energies are unchecked. A second, harder search of 55 random layers found a packing over 0.1 eV lower for 3 of them, by up to 0.3 eV (16%). It moved their changes of work function, which depend strongly on the packing, by about 0.14 eV (12%) on average, and by up to 1.6 eV."], "members": [{"member": "R–COOH → RCOO* + ½ H₂", "note": "A carboxylate has bent over, and binds through its carbon too, with two single C–O bonds. Its dipole is unlike the upright form's.", "rev-vdW-DF2": -3.28, "r²SCAN+rVV10": -3.54, "optB88-vdW": -3.43, "BEEF-vdW": -2.67}, {"member": "R–NH₂ → RNH₂*", "rev-vdW-DF2": -1.08, "r²SCAN+rVV10": -1.14, "optB88-vdW": -1.22, "BEEF-vdW": -0.76}, {"member": "R–PO(OH)₂ → RPO₃H* + ½ H₂", "rev-vdW-DF2": -3.19, "r²SCAN+rVV10": -3.45, "optB88-vdW": -3.46, "BEEF-vdW": -2.6}, {"member": "R–SH → RS* + ½ H₂", "rev-vdW-DF2": -2.82, "r²SCAN+rVV10": -3.04, "optB88-vdW": -2.89, "BEEF-vdW": -2.39}], "agreement": {"margin": 0.1, "all methods": {"on_each_member's_sign": {"agree": 4, "disagree": 0}, "on_each_pair's_order": {"agree": 5, "disagree": 0, "too_close_to_tell": 1}}, "r²SCAN+rVV10 against rev-vdW-DF2": {"on_each_member's_sign": {"agree": 4, "disagree": 0}, "on_each_pair's_order": {"agree": 5, "disagree": 0, "too_close_to_tell": 1}, "mean_difference": -0.2, "mean_absolute_difference_as_percent_of_the_mean_size": 7.7, "mean_absolute_difference_in_changes_between_members_as_percent_of_their_mean_size": 9.2}, "optB88-vdW against rev-vdW-DF2": {"on_each_member's_sign": {"agree": 4, "disagree": 0}, "on_each_pair's_order": {"agree": 5, "disagree": 0, "too_close_to_tell": 1}, "mean_difference": -0.158, "mean_absolute_difference_as_percent_of_the_mean_size": 6.1, "mean_absolute_difference_in_changes_between_members_as_percent_of_their_mean_size": 8.8}, "BEEF-vdW against rev-vdW-DF2": {"on_each_member's_sign": {"agree": 4, "disagree": 0}, "on_each_pair's_order": {"agree": 5, "disagree": 0, "too_close_to_tell": 1}, "mean_difference": 0.487, "mean_absolute_difference_as_percent_of_the_mean_size": 18.8, "mean_absolute_difference_in_changes_between_members_as_percent_of_their_mean_size": 14.8}}}, {"quantity": "the change of work function, in eV", "methods_and_checks": ["Plane-wave PAW DFT in VASP 6.6.1, at 0 K with no vibrations. rev-vdW-DF2 relaxed the structures, and r²SCAN+rVV10, optB88-vdW and BEEF-vdW are single points on those. These calculations missed our marks against measured monolayers, as their changes of work function are off by 69 to 87%, mostly too negative, and their energies are unchecked. A second, harder search of 55 random layers found a packing over 0.1 eV lower for 3 of them, by up to 0.3 eV (16%). It moved their changes of work function, which depend strongly on the packing, by about 0.14 eV (12%) on average, and by up to 1.6 eV."], "members": [{"member": "R–COOH → RCOO* + ½ H₂", "note": "A carboxylate has bent over, and binds through its carbon too, with two single C–O bonds. Its dipole is unlike the upright form's.", "rev-vdW-DF2": -1.18, "r²SCAN+rVV10": -1.28, "optB88-vdW": -1.09, "BEEF-vdW": -1.0}, {"member": "R–NH₂ → RNH₂*", "rev-vdW-DF2": -2.79, "r²SCAN+rVV10": -2.99, "optB88-vdW": -2.79, "BEEF-vdW": -2.73}, {"member": "R–PO(OH)₂ → RPO₃H* + ½ H₂", "rev-vdW-DF2": -2.53, "r²SCAN+rVV10": -2.73, "optB88-vdW": -2.5, "BEEF-vdW": -2.41}, {"member": "R–SH → RS* + ½ H₂", "rev-vdW-DF2": -2.31, "r²SCAN+rVV10": -2.48, "optB88-vdW": -2.28, "BEEF-vdW": -2.2}], "agreement": {"margin": 0.3, "all methods": {"on_each_member's_sign": {"agree": 4, "disagree": 0}, "on_each_pair's_order": {"agree": 4, "disagree": 0, "too_close_to_tell": 2}}, "r²SCAN+rVV10 against rev-vdW-DF2": {"on_each_member's_sign": {"agree": 4, "disagree": 0}, "on_each_pair's_order": {"agree": 4, "disagree": 0, "too_close_to_tell": 2}, "mean_difference": -0.168, "mean_absolute_difference_as_percent_of_the_mean_size": 7.6, "mean_absolute_difference_in_changes_between_members_as_percent_of_their_mean_size": 6.5}, "optB88-vdW against rev-vdW-DF2": {"on_each_member's_sign": {"agree": 4, "disagree": 0}, "on_each_pair's_order": {"agree": 4, "disagree": 0, "too_close_to_tell": 2}, "mean_difference": 0.0375, "mean_absolute_difference_as_percent_of_the_mean_size": 1.7, "mean_absolute_difference_in_changes_between_members_as_percent_of_their_mean_size": 5.3}, "BEEF-vdW against rev-vdW-DF2": {"on_each_member's_sign": {"agree": 4, "disagree": 0}, "on_each_pair's_order": {"agree": 4, "disagree": 0, "too_close_to_tell": 2}, "mean_difference": 0.117, "mean_absolute_difference_as_percent_of_the_mean_size": 5.3, "mean_absolute_difference_in_changes_between_members_as_percent_of_their_mean_size": 7.3}}}]}